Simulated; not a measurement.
{"formula": "Ra3Tc2O9", "space_group": "R-3m", "property": "magnetic ordering temperature, exchange couplings and magnons", "method": {"name": "r²SCAN linear response, with a classical Monte Carlo", "program": "The DFT code and UppASD 6.0.2"}, "notes": ["These values belong to the calculated collinear order, which may well not be the real one, and another order would have others.", "The spins are turned slightly, with all the electrons free to relax, and the energy is mapped on E = −Σ J e·e over pairs of unit vectors, so a positive J favours parallel spins.", "The Curie–Weiss temperature is much rougher than an ordering temperature, and can have the wrong sign where couplings compete.", "A coupling's neighbours are the number of such pairs that an atom of its first site has, on average.", "The values leave out spin–orbit coupling.", "The remaining notes are on the crystal's structure and ground state.", "Nearly all the compounds of Ra from which the hull is built are copies of like elements' compounds, so a missing competing phase is likelier than usual.", "Without a U, r²SCAN can turn an insulating oxide or halide with moments into a metal.", "r²SCAN can give a metal moments that are too large, or that the real one lacks, and can choose the wrong order."], "caution": "Some of these results are doubtful; see the notes after them.", "structure": {"cell": {"a": 5.81, "c": 21.132}, "sites": [["Ra", "3a", 0, 0, 0], ["Ra", "6c", 0, 0, 0.2148], ["Tc", "6c", 0, 0, 0.392], ["O", "9e", 0.5, 0, 0], ["O", "18h", 0.1543, 0.8457, 0.5637]], "relaxed_in": "r²SCAN", "starting_structure": "a guess, made by putting other elements into another crystal's structure, with its cell estimated from like compounds, by learned potentials and a fit to DFT's volumes"}, "values": {"curie_temperature_K": 193, "mean_field_temperature_K": 374, "curie_weiss_temperature_K": 374, "model_keeps_the_order": true, "magnon_bandwidth_meV": 400, "mean_spins_with_what_they_induce_μB": {"Tc": 1.0}, "chief_couplings": [{"pair": "Tc–Tc", "distance_Å": 4.17, "neighbours": 3, "J_meV": 27.4}, {"pair": "Tc–Tc", "distance_Å": 4.56, "neighbours": 1, "J_meV": 23.5}, {"pair": "Tc–Tc", "distance_Å": 5.81, "neighbours": 6, "J_meV": 1.3}, {"pair": "Tc–Tc", "distance_Å": 7.8, "neighbours": 6, "J_meV": -1.4}, {"pair": "Tc–Tc", "distance_Å": 9.22, "neighbours": 6, "J_meV": -1.1}]}, "ground_state": {"method": "r²SCAN", "program": "dft", "energy_above_hull_meV_per_atom": 0, "magnetic_order": "ferromagnetic"}, "notes_on_the_results": {"notes": ["An oxide or a halide without a gap is often a false metal, whose couplings can be far from the real crystal's.", "In this calculation it is a metal.", "All of one atom's couplings add up to: Tc +96.6 meV. The model fades them out between 12 and 24 Å, and each sum is of the faded ones, though the chief couplings are given whole.", "In the model this order is stable against every small turn, so no spiral, canting or other order lies lower.", "Moments this small change their size as they turn, which the model leaves out, so the temperatures may be wrong by a factor of two or more.", "The magnons are from linear spin-wave theory without anisotropy, and the stiffness D of ħω = Dq² is 203 meV Å², the geometric mean of three principal values that run from 160 to 350. That is an exchange stiffness A of 0.79 pJ/m. But the long waves depend too much on distant couplings for that to be given as a value. The higher magnons would be broadened by the electrons' spin flips. The model holds these small moments at a fixed size, so its magnons may be far off.", "The response is on a k-mesh of 500 points, with a smearing of 0.1 eV.", "A metal's distant couplings converge slowly. In our test on 142 metals of up to 16 atoms, by the force theorem, a k-mesh 1.5 times as fine, with the couplings faded out by 36 Å, changed the mean-field temperature by a median 1%. It changed those stiffnesses and magnon speeds that we would give as values by a median 3%, and one in ten by over 14%, and it reversed the order's stability against small turns in 9 of the metals.", "The remaining notes are on the crystal's structure and ground state.", "The Tc ions lie on a symmetry axis and, by a rough count from the net moment, may have their d level partly filled. Uniform strains that split it led to no clearly lower state, but no run started from a Jahn–Teller distortion that alternates from ion to ion. So r²SCAN could have missed a gap that needs such a distortion, or an order of the orbitals or charges."]}, "run_times": {"this_property": ["r²SCAN single point with exchange couplings (14 atoms, 500 k-points, spin-polarised): 5.5 min on 8 vCPUs (Intel Xeon).", "UppASD, classical Heisenberg Monte Carlo temperature scan with the model's ground state and spin waves (2 spins and 565 couplings per cell, supercells of some thousands of spins): 6.6 min on 2 vCPUs (AMD EPYC).", "Together these used 57 vCPU-minutes."]}}